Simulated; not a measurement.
{"formula": "Sr3PdGa10O20", "space_group": "C2/m", "property": "elastic stiffness", "method": {"name": "r²SCAN, from the stresses under strains of about 1% with the atoms relaxed, at 0 K", "program": "dft", "known_error": "In our tests of r²SCAN on semiconductors and insulators without moments, the bulk modulus was typically 6% from the measured one (167 crystals), and the shear modulus 4%, mostly too high (57)."}, "notes": ["The constants are the independent ones, in Voigt's notation, with x along a and y in the plane of a and b.", "The first three moduli are a polycrystal's, as Hill's means of Reuss's and Voigt's bounds, and they give the sound speeds and the Debye temperature. The hydrostatic bulk modulus is a single crystal's, in the limit of zero pressure. The minimum conductivity is Cahill's estimate of what vibrations alone would carry in the same solid fully disordered, at high temperature, and isn't the crystal's.", "An elastically stable crystal can still have unstable vibrations.", "The remaining notes are on the crystal's structure and ground state.", "In our tests on compounds of Rh, Ir, Pd, Pt or Au with oxygen or a halogen, the gap in r²SCAN was typically 30 to 50% narrower than HSE06's, which may itself be too wide."], "values": {"bulk_modulus_GPa": 109, "shear_modulus_GPa": 51.1, "young_modulus_GPa": 133, "poisson_ratio": 0.3, "elastically_stable": true, "elastic_constants_GPa": {"C11": 145, "C12": 63.5, "C13": 73.6, "C22": 200, "C23": 86.7, "C33": 211, "C44": 66.1, "C55": 54.5, "C66": 33.5, "C15": 7.9, "C25": 11.3, "C35": -2.4, "C46": 1.7}, "density_g_per_cm3": 5.24, "hydrostatic_bulk_modulus_GPa": 106, "bulk_modulus_bounds_GPa": [106, 112], "shear_modulus_bounds_GPa": [49.3, 53.0], "universal_anisotropy_index": 0.43, "bulk_over_shear_modulus": 2.13, "young_moduli_along_x_y_z_GPa": [111, 154, 155], "linear_compressibilities_along_x_y_z_per_TPa": [4.81, 2.7, 1.94], "longitudinal_sound_speed_km_per_s": 5.81, "transverse_sound_speed_km_per_s": 3.12, "mean_sound_speed_km_per_s": 3.49, "debye_temperature_K": 443, "minimum_lattice_thermal_conductivity_W_per_m_K": 1.2}, "structure": {"cell": {"a": 15.509, "b": 11.621, "c": 5.153, "beta": 108.75}, "sites": [["Sr", "2a", 0, 0, 0], ["Sr", "4i", 0.2749, 0, 0.291], ["Pd", "2b", 0, 0.5, 0], ["Ga", "4h", 0, 0.3672, 0.5], ["Ga", "8j", 0.1385, 0.2838, 0.168], ["Ga", "8j", 0.1424, 0.1361, 0.6549], ["O", "4i", 0.0943, 0, 0.4948], ["O", "4i", 0.4326, 0, 0.6019], ["O", "8j", 0.0752, 0.382, 0.8876], ["O", "8j", 0.0802, 0.2528, 0.4248], ["O", "8j", 0.1408, 0.1407, 0.011], ["O", "8j", 0.2407, 0.3632, 0.3493]], "relaxed_in": "r²SCAN", "starting_structure": "a guess, made by putting other elements into another crystal's structure, and relaxing or resizing it with learned potentials"}, "ground_state": {"method": "r²SCAN", "program": "dft", "energy_above_hull_meV_per_atom": 0, "magnetic_order": "none"}, "run_times": {"this_property": ["r²SCAN relaxation in a fixed cell for the elastic constants, 9 runs (34 atoms, 45 k-points): from 12 s (1 step) to 37 s (5 steps) on 16 vCPUs (AMD EPYC), summing to 4.4 min."]}}